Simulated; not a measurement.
{"material": "R-3c AlF₃(01-12) on P4₂/nmc HfO₂(100)", "family": "junctions of semiconductors and insulators", "design": {"substrate": "HfO2 P4_2/nmc", "film": "AlF3", "fit": 1}, "method": "One abrupt interface between two stoichiometric slabs in vacuum, at 0 K, with the film strained to the substrate. Indices are on the axes of each space group's standard setting. Each crystal was relaxed beforehand in r²SCAN+rVV10 in VASP. The learned potential PET-MAD ranked its faces and endings, and with D3 chose the arrangement, and but for magnetic metals and some other magnets set the film's thinning and inner displacements and each slab's far face, which DFT holds as they are. r²SCAN+rVV10 in our DFT code (PAW, 480 eV, dipole correction) relaxed up to 6 Å on each side of the interface, and the same atoms of each slab alone, for up to three pairs of endings. The values are those of the pair with the highest work of separation less the cost of its two cuts, which is the potential's less what the bare slabs gain in DFT. Band edges are those of the unstrained bulk crystals in HSE06, plus any spin–orbit shift from r²SCAN in VASP, lined up by the atoms' potentials in each slab's middle, and followed to the interface along any field there.", "check_against_measurements": {"summary": "The valence offsets were compared with published measurements on 103 pairs, whatever face was measured, and the conduction offsets on 40, many of them derived from measured gaps. They were 0.91 and 0.93 eV off (root mean square). Half of the valence offsets were within 0.38 eV, but 19 missed by over 1 eV, and the worst by 3.9 eV. Sorted afterwards, those with a face that is said to be made neutral by a partly filled plane, or with a warning of a field, did no better than predicting no change, and those with a gap of over 6 eV were about 1.2 eV off. The work and the dipole are unchecked. About a fifth of the library was added after this comparison: most of its magnets, ordered alloys and semimetals, every crystal of over 24 atoms, and those with Pr, Nd or a noble gas.", "properties": {"valence offset": {"bar": "missed, with a mean error in a change of 0.92 eV, against a bar of 0.35 and 1.76 for predicting no change", "least_change_taken_as_resolved": "0.95 eV"}, "conduction offset": {"bar": "missed, with a mean error in a change of 0.70 eV, against a bar of 0.35 and 1.42 for predicting no change", "least_change_taken_as_resolved": "0.95 eV"}}}, "known_limit": "Our DFT code often warns that a k-mesh, which is shifted off Γ, lacks the crystal's symmetry. For 107 bulk crystals with that warning, the HSE06 gaps were within 0.1 eV of VASP's. Its effect on the slabs is untested.", "warnings": ["Nothing tests how far the two crystals would react in time, or whether this interface could be grown. Other faces, endings or oxygen contents can give very different values."], "caution": "Some of these results are doubtful; see the notes after them.", "substrate": {"formula": "HfO2", "space_group": "P4_2/nmc", "lattice_lengths_A": [3.564, 3.564, 5.152], "face": "(100)", "cells_in_the_ending": 1, "outer_planes_before_relaxing": "HfO₂, HfO₂ at 1.8 Å", "on_the_relaxed_bare_face": "each element's outermost atom lies at a depth of 0.0 Å for O and 0.3 Å for Hf", "hse06_gap_eV": 6.3, "r2scan_rvv10_gap_without_spin_orbit_coupling_eV": 5.16, "spin_orbit_coupling_included": true, "bare_ionisation_energy_eV": 7.18, "bare_electron_affinity_eV": 0.88}, "film": {"formula": "AlF3", "space_group": "R-3c", "lattice_lengths_A": [4.795, 4.795, 12.48], "face": "(01-12)", "cells_in_the_ending": 1, "outer_planes_before_relaxing": "F, F₂ at 1.4 Å, Al₂ at 1.7 Å, F₂ at 2.1 Å (the cut goes through a plane of F₂, and leaves it partly filled, with F)", "on_the_relaxed_bare_face": "each element's outermost atom lies at a depth of 0.0 Å for F and 1.6 Å for Al", "note": "The lattice lengths are the unstrained crystal's, and the bare levels the strained film's.", "hse06_gap_eV": 10.75, "r2scan_rvv10_gap_without_spin_orbit_coupling_eV": 9.22, "spin_orbit_coupling_included": false, "bare_ionisation_energy_eV": 13.57, "bare_electron_affinity_eV": 2.82}, "fit": "3 cells of AlF₃(01-12) on 4 of HfO₂(100), with [01-1-1] along [001], in 73.5 Å² and 276 atoms; the film is strained by +3.1% and −0.9% in the plane and −0.3% along its normal", "values": {"valence_offset_eV": -7.02, "conduction_offset_eV": -2.58, "work_of_separation_J_per_m2": 0.59, "shortest_distance_across_A": 2.18, "interface_dipole_eV": -0.64, "alignment": "staggered (type II), with the lower conduction edge in AlF₃ and the higher valence edge in HfO₂"}, "standard_errors": {}, "definitions": {"valence_offset_eV": "The film's valence edge less the substrate's.", "conduction_offset_eV": "The film's conduction edge less the substrate's.", "work_of_separation_J_per_m2": "The energy to part the interface into two relaxed slabs, with the film still strained.", "shortest_distance_across_A": "The shortest distance between an atom of the substrate and one of the film.", "interface_dipole_eV": "How far joining raises the film's levels against the substrate's, from where a common vacuum level puts them."}, "search": ["the learned potential PET-MAD, with D3's dispersion, relaxed 32 placings, and has a work of separation of 0.82 J/m² for this one", "HfO₂ ends, before relaxing and in one cell of its face, in HfO₂, HfO₂ at 1.8 Å", "AlF₃ ends, before relaxing and in one cell of its face, in F, F₂ at 1.4 Å, Al₂ at 1.7 Å, F₂ at 2.1 Å (the cut goes through a plane of F₂, and leaves it partly filled, with F)"], "other_endings": [], "bonding": "shortest distance across 2.18 Å (F–Hf, the film's atom first); contacts within 1.17 times their covalent radii and 0.7 Å of both atoms' shortest: F–Hf 4.1 per nm² at 2.18–2.36 Å", "structure": {"cell_A": [[0.0, 5.152, 0.0], [-14.257, 0.0, 0.0], [0.0, 0.0, 53.76]], "symbols": "Hf O O Hf O O Hf O O Hf O O Hf O O Hf O O Hf O O Hf O O Hf O O Hf O O Hf O O Hf O O Hf O O Hf O O Hf O O Hf O O Hf O O Hf O O Hf O O Hf O O Hf O O Hf O O Hf O O Hf O O Hf O O Hf O O Hf O O Hf O O Hf O O Hf O O Hf O O Hf O O Hf O O Hf O O Hf O O Hf O O Hf O O Hf O O Hf O O Hf O O Hf O O Hf O O Hf O O Hf O O F F F Al Al F F F F F F Al Al F F F F F F Al Al F F F F F F Al Al F F F F F F Al Al F F F F F F Al Al F F F F F F Al Al F F F F F F Al Al F F F F F F Al Al F F F F F F Al Al F F F F F F Al Al F F F F F F Al Al F F F F F F Al Al F F F F F F Al Al F F F F F F Al Al F F F F F F Al Al F F F F F F Al Al F F F F F F Al Al F F F", "substrate_atoms": 132, "positions_from_the_learned_potential_A": [[-10.69, 2.05, 6.84], [-8.91, 0.91, 6.5], [-8.91, 3.34, 6.57], [-8.91, 4.68, 8.11], [-10.69, 0.69, 8.35], [-10.69, 3.31, 8.4], [-10.69, 2.52, 10.33], [-8.91, 1.57, 10.32], [-8.91, 4.14, 10.17], [-8.91, 0.0, 12.01], [-10.69, 1.04, 12.01], [-10.69, 3.61, 12.01], [-10.69, 2.58, 13.79], [-8.91, 1.54, 13.79], [-8.91, 4.11, 13.79], [-8.91, 0.0, 15.57], [-10.69, 1.04, 15.57], [-10.69, 3.61, 15.57], [-10.69, 2.58, 17.35], [-8.91, 1.54, 17.35], [-8.91, 4.11, 17.35], [-8.91, 0.0, 19.14], [-10.69, 1.04, 19.14], [-10.69, 3.61, 19.14], [-10.68, 2.54, 20.84], [-8.9, 1.59, 20.82], [-8.9, 4.16, 20.98], [-8.91, 4.76, 23.04], [-10.69, 0.78, 22.77], [-10.71, 3.4, 22.74], [-10.71, 2.14, 24.34], [-8.94, 0.99, 24.64], [-8.94, 3.44, 24.58], [-7.13, 2.05, 6.84], [-5.35, 0.91, 6.5], [-5.35, 3.34, 6.57], [-5.35, 4.68, 8.11], [-7.13, 0.69, 8.35], [-7.13, 3.31, 8.4], [-7.13, 2.52, 10.33], [-5.35, 1.57, 10.32], [-5.35, 4.14, 10.17], [-5.35, 0.0, 12.01], [-7.13, 1.04, 12.01], [-7.13, 3.61, 12.01], [-7.13, 2.58, 13.79], [-5.35, 1.54, 13.79], [-5.35, 4.11, 13.79], [-5.35, 0.0, 15.57], [-7.13, 1.04, 15.57], [-7.13, 3.61, 15.57], [-7.13, 2.58, 17.35], [-5.35, 1.54, 17.35], [-5.35, 4.11, 17.35], [-5.35, 0.0, 19.14], [-7.13, 1.04, 19.14], [-7.13, 3.61, 19.14], [-7.12, 2.56, 20.85], [-5.35, 1.59, 20.82], [-5.34, 4.17, 20.98], [-5.33, 4.76, 23.06], [-7.12, 0.76, 22.84], [-7.12, 3.38, 22.77], [-7.12, 2.13, 24.38], [-5.3, 1.0, 24.65], [-5.31, 3.45, 24.61], [-3.56, 2.05, 6.84], [-1.78, 0.91, 6.5], [-1.78, 3.34, 6.57], [-1.78, 4.68, 8.11], [-3.56, 0.69, 8.35], [-3.57, 3.31, 8.4], [-3.56, 2.52, 10.33], [-1.78, 1.57, 10.32], [-1.78, 4.14, 10.17], [-1.78, 0.0, 12.01], [-3.56, 1.04, 12.01], [-3.56, 3.61, 12.01], [-3.56, 2.58, 13.79], [-1.78, 1.54, 13.79], [-1.78, 4.11, 13.79], [-1.78, 0.0, 15.57], [-3.56, 1.04, 15.57], [-3.56, 3.61, 15.57], [-3.56, 2.58, 17.35], [-1.78, 1.54, 17.35], [-1.78, 4.11, 17.35], [-1.78, 0.0, 19.14], [-3.56, 1.04, 19.14], [-3.56, 3.61, 19.14], [-3.57, 2.55, 20.85], [-1.8, 1.6, 20.78], [-1.83, 4.16, 20.94], [-1.78, 4.78, 22.97], [-3.56, 0.79, 22.8], [-3.55, 3.39, 22.76], [-3.52, 2.15, 24.38], [-1.71, 0.99, 24.58], [-1.71, 3.46, 24.52], [-0.0, 2.05, 6.84], [-12.48, 0.91, 6.5], [-12.48, 3.34, 6.57], [-12.47, 4.68, 8.11], [-14.26, 0.69, 8.35], [-0.0, 3.31, 8.4], [-14.25, 2.52, 10.33], [-12.47, 1.57, 10.32], [-12.48, 4.14, 10.17], [-12.47, 0.0, 12.01], [0.0, 1.04, 12.01], [0.0, 3.61, 12.01], [0.0, 2.58, 13.79], [-12.47, 1.54, 13.79], [-12.47, 4.11, 13.79], [-12.47, 0.0, 15.57], [0.0, 1.04, 15.57], [0.0, 3.61, 15.57], [0.0, 2.58, 17.35], [-12.47, 1.54, 17.35], [-12.47, 4.11, 17.35], [-12.47, 0.0, 19.14], [0.0, 1.04, 19.14], [0.0, 3.61, 19.14], [-14.25, 2.5, 20.81], [-12.46, 1.58, 20.8], [-12.45, 4.15, 20.93], [-12.49, 4.77, 22.96], [-0.01, 0.82, 22.63], [-0.01, 3.43, 22.64], [-14.26, 2.16, 24.2], [-12.55, 0.99, 24.54], [-12.57, 3.47, 24.5], [-13.3, 0.77, 47.26], [-10.49, 1.82, 45.89], [-10.17, 4.34, 45.94], [-13.82, 0.67, 45.68], [-11.41, 3.23, 45.34], [-12.49, 4.62, 45.21], [-12.82, 2.18, 45.18], [-10.86, 3.18, 43.69], [-9.51, 0.59, 43.83], [-12.82, 4.16, 42.4], [-12.38, 1.59, 42.4], [-11.42, 3.08, 42.0], [-13.8, 0.51, 42.07], [-10.0, 2.0, 41.67], [-10.45, 4.59, 41.68], [-13.29, 0.4, 40.31], [-11.92, 2.97, 40.31], [-10.45, 1.37, 38.94], [-10.0, 3.95, 38.94], [-13.79, 0.3, 38.58], [-11.41, 2.88, 38.58], [-12.38, 4.38, 38.23], [-12.83, 1.81, 38.23], [-10.91, 2.77, 36.86], [-9.54, 0.19, 36.86], [-12.83, 3.74, 35.49], [-12.38, 1.17, 35.49], [-11.41, 2.67, 35.14], [-13.79, 0.1, 35.14], [-10.0, 1.6, 34.78], [-10.45, 4.18, 34.78], [-13.29, 5.14, 33.41], [-11.92, 2.56, 33.41], [-10.45, 1.0, 32.01], [-10.03, 3.55, 32.03], [-13.8, 5.05, 31.71], [-11.44, 2.48, 31.69], [-12.42, 3.97, 31.31], [-12.83, 1.38, 31.3], [-11.04, 2.42, 29.88], [-9.58, 4.92, 30.05], [-12.75, 3.52, 28.2], [-12.48, 0.89, 28.28], [-11.31, 2.35, 28.11], [-9.0, 4.89, 28.44], [-9.87, 1.2, 28.02], [-10.28, 3.87, 27.86], [-11.29, 2.22, 26.41], [-3.79, 0.77, 47.26], [-0.99, 1.82, 45.89], [-0.67, 4.34, 45.94], [-4.32, 0.67, 45.68], [-1.9, 3.23, 45.34], [-2.98, 4.62, 45.21], [-3.31, 2.18, 45.18], [-1.35, 3.18, 43.69], [-0.01, 0.59, 43.83], [-3.31, 4.16, 42.4], [-2.88, 1.59, 42.4], [-1.91, 3.08, 42.0], [-4.29, 0.51, 42.07], [-0.49, 2.0, 41.67], [-0.95, 4.59, 41.68], [-3.78, 0.4, 40.31], [-2.42, 2.97, 40.31], [-0.95, 1.37, 38.94], [-0.5, 3.95, 38.94], [-4.28, 0.3, 38.58], [-1.91, 2.88, 38.58], [-2.87, 4.38, 38.23], [-3.33, 1.81, 38.23], [-1.41, 2.77, 36.86], [-0.04, 0.19, 36.86], [-3.32, 3.74, 35.49], [-2.87, 1.17, 35.49], [-1.91, 2.67, 35.14], [-4.28, 0.1, 35.14], [-0.49, 1.6, 34.78], [-0.95, 4.18, 34.78], [-3.78, 5.14, 33.41], [-2.42, 2.56, 33.41], [-0.95, 0.99, 31.99], [-0.54, 3.56, 31.97], [-4.31, 5.05, 31.75], [-1.94, 2.47, 31.66], [-2.92, 3.96, 31.3], [-3.34, 1.37, 31.3], [-1.45, 2.35, 29.84], [-0.02, 4.96, 29.92], [-3.3, 3.48, 28.67], [-2.91, 0.74, 28.55], [-2.01, 2.3, 28.09], [-13.88, 4.91, 28.23], [-0.61, 1.14, 27.64], [-0.9, 3.75, 27.72], [-2.93, 2.27, 26.61], [-8.55, 0.77, 47.26], [-5.74, 1.82, 45.89], [-5.42, 4.34, 45.94], [-9.07, 0.67, 45.68], [-6.65, 3.23, 45.34], [-7.73, 4.62, 45.21], [-8.06, 2.18, 45.18], [-6.1, 3.18, 43.69], [-4.76, 0.59, 43.83], [-8.06, 4.16, 42.4], [-7.63, 1.59, 42.4], [-6.66, 3.08, 42.0], [-9.04, 0.51, 42.07], [-5.25, 2.0, 41.67], [-5.7, 4.59, 41.68], [-8.54, 0.4, 40.31], [-7.17, 2.97, 40.31], [-5.7, 1.37, 38.94], [-5.25, 3.95, 38.94], [-9.04, 0.3, 38.58], [-6.66, 2.88, 38.58], [-7.62, 4.38, 38.23], [-8.08, 1.81, 38.23], [-6.16, 2.77, 36.86], [-4.79, 0.19, 36.86], [-8.08, 3.74, 35.49], [-7.62, 1.17, 35.49], [-6.66, 2.67, 35.14], [-9.04, 0.1, 35.14], [-5.25, 1.6, 34.78], [-5.7, 4.18, 34.78], [-8.54, 5.14, 33.41], [-7.17, 2.56, 33.41], [-5.71, 0.99, 32.07], [-5.27, 3.55, 32.05], [-9.04, 5.04, 31.75], [-6.67, 2.47, 31.7], [-7.65, 3.95, 31.31], [-8.06, 1.37, 31.3], [-6.15, 2.38, 29.92], [-4.92, 4.98, 30.04], [-7.97, 3.45, 28.54], [-7.55, 0.74, 28.55], [-6.59, 2.29, 28.17], [-4.35, 4.88, 28.42], [-5.21, 1.15, 27.83], [-5.56, 3.77, 27.8], [-7.17, 2.2, 26.55]], "relaxed_positions_A": [[-10.69, 2.05, 6.84], [-8.91, 0.91, 6.5], [-8.91, 3.34, 6.57], [-8.91, 4.68, 8.11], [-10.69, 0.69, 8.35], [-10.69, 3.31, 8.4], [-10.69, 2.52, 10.33], [-8.91, 1.57, 10.32], [-8.91, 4.14, 10.17], [-8.91, 0.0, 12.01], [-10.69, 1.04, 12.01], [-10.69, 3.61, 12.01], [-10.69, 2.58, 13.79], [-8.91, 1.54, 13.79], [-8.91, 4.11, 13.79], [-8.91, 0.0, 15.57], [-10.69, 1.04, 15.57], [-10.69, 3.61, 15.57], [-10.69, 2.58, 17.35], [-8.91, 1.54, 17.35], [-8.91, 4.11, 17.35], [-8.91, 0.0, 19.14], [-10.69, 1.04, 19.14], [-10.69, 3.61, 19.14], [-10.68, 2.53, 20.82], [-8.9, 1.57, 20.84], [-8.9, 4.14, 20.99], [-8.92, 4.72, 23.03], [-10.69, 0.74, 22.78], [-10.71, 3.36, 22.75], [-10.71, 2.09, 24.31], [-8.95, 0.94, 24.67], [-8.94, 3.4, 24.59], [-7.13, 2.05, 6.84], [-5.35, 0.91, 6.5], [-5.35, 3.34, 6.57], [-5.35, 4.68, 8.11], [-7.13, 0.69, 8.35], [-7.13, 3.31, 8.4], [-7.13, 2.52, 10.33], [-5.35, 1.57, 10.32], [-5.35, 4.14, 10.17], [-5.35, 0.0, 12.01], [-7.13, 1.04, 12.01], [-7.13, 3.61, 12.01], [-7.13, 2.58, 13.79], [-5.35, 1.54, 13.79], [-5.35, 4.11, 13.79], [-5.35, 0.0, 15.57], [-7.13, 1.04, 15.57], [-7.13, 3.61, 15.57], [-7.13, 2.58, 17.35], [-5.35, 1.54, 17.35], [-5.35, 4.11, 17.35], [-5.35, 0.0, 19.14], [-7.13, 1.04, 19.14], [-7.13, 3.61, 19.14], [-7.13, 2.54, 20.83], [-5.35, 1.57, 20.84], [-5.35, 4.14, 20.99], [-5.33, 4.72, 23.05], [-7.12, 0.71, 22.85], [-7.12, 3.34, 22.78], [-7.12, 2.08, 24.35], [-5.31, 0.95, 24.68], [-5.31, 3.4, 24.61], [-3.56, 2.05, 6.84], [-1.78, 0.91, 6.5], [-1.78, 3.34, 6.57], [-1.78, 4.68, 8.11], [-3.56, 0.69, 8.35], [-3.57, 3.31, 8.4], [-3.56, 2.52, 10.33], [-1.78, 1.57, 10.32], [-1.78, 4.14, 10.17], [-1.78, 0.0, 12.01], [-3.56, 1.04, 12.01], [-3.56, 3.61, 12.01], [-3.56, 2.58, 13.79], [-1.78, 1.54, 13.79], [-1.78, 4.11, 13.79], [-1.78, 0.0, 15.57], [-3.56, 1.04, 15.57], [-3.56, 3.61, 15.57], [-3.56, 2.58, 17.35], [-1.78, 1.54, 17.35], [-1.78, 4.11, 17.35], [-1.78, 0.0, 19.14], [-3.56, 1.04, 19.14], [-3.56, 3.61, 19.14], [-3.57, 2.53, 20.83], [-1.8, 1.57, 20.81], [-1.83, 4.14, 20.95], [-1.78, 4.73, 22.97], [-3.56, 0.74, 22.8], [-3.55, 3.36, 22.76], [-3.53, 2.1, 24.34], [-1.72, 0.94, 24.59], [-1.72, 3.41, 24.53], [-0.0, 2.05, 6.84], [-12.48, 0.91, 6.5], [-12.48, 3.34, 6.57], [-12.47, 4.68, 8.11], [-14.26, 0.69, 8.35], [-0.0, 3.31, 8.4], [-14.25, 2.52, 10.33], [-12.47, 1.57, 10.32], [-12.48, 4.14, 10.17], [-12.47, 0.0, 12.01], [0.0, 1.04, 12.01], [0.0, 3.61, 12.01], [0.0, 2.58, 13.79], [-12.47, 1.54, 13.79], [-12.47, 4.11, 13.79], [-12.47, 0.0, 15.57], [0.0, 1.04, 15.57], [0.0, 3.61, 15.57], [0.0, 2.58, 17.35], [-12.47, 1.54, 17.35], [-12.47, 4.11, 17.35], [-12.47, 0.0, 19.14], [0.0, 1.04, 19.14], [0.0, 3.61, 19.14], [-14.26, 2.49, 20.8], [-12.46, 1.56, 20.83], [-12.45, 4.12, 20.94], [-12.49, 4.73, 22.95], [-0.02, 0.78, 22.64], [-0.02, 3.4, 22.66], [-14.26, 2.11, 24.18], [-12.56, 0.94, 24.56], [-12.56, 3.42, 24.51], [-13.28, 0.76, 47.22], [-10.48, 1.81, 45.85], [-10.15, 4.33, 45.9], [-13.8, 0.66, 45.64], [-11.39, 3.22, 45.3], [-12.47, 4.61, 45.17], [-12.8, 2.16, 45.14], [-10.84, 3.16, 43.66], [-9.49, 0.58, 43.8], [-12.8, 4.15, 42.36], [-12.36, 1.58, 42.36], [-11.4, 3.07, 41.96], [-13.78, 0.5, 42.04], [-9.98, 1.99, 41.64], [-10.43, 4.57, 41.64], [-13.27, 0.39, 40.27], [-11.9, 2.96, 40.27], [-10.43, 1.36, 38.9], [-9.98, 3.94, 38.9], [-13.77, 0.29, 38.55], [-11.39, 2.86, 38.55], [-12.36, 4.36, 38.19], [-12.81, 1.79, 38.19], [-10.89, 2.76, 36.82], [-9.52, 0.18, 36.82], [-12.81, 3.73, 35.45], [-12.36, 1.16, 35.45], [-11.39, 2.66, 35.1], [-13.77, 0.08, 35.1], [-9.98, 1.58, 34.74], [-10.43, 4.17, 34.75], [-13.27, 5.13, 33.38], [-11.9, 2.55, 33.38], [-10.42, 1.0, 31.99], [-10.02, 3.56, 32.01], [-13.78, 5.05, 31.65], [-11.41, 2.47, 31.63], [-12.39, 3.96, 31.3], [-12.81, 1.38, 31.29], [-11.02, 2.42, 29.87], [-9.52, 4.93, 30.01], [-12.72, 3.52, 28.23], [-12.46, 0.91, 28.31], [-11.29, 2.36, 28.07], [-8.96, 4.91, 28.35], [-9.86, 1.21, 28.02], [-10.25, 3.86, 27.85], [-11.3, 2.21, 26.41], [-3.77, 0.76, 47.22], [-0.97, 1.81, 45.85], [-0.65, 4.33, 45.9], [-4.3, 0.66, 45.64], [-1.88, 3.22, 45.3], [-2.96, 4.61, 45.17], [-3.29, 2.16, 45.14], [-1.33, 3.16, 43.66], [0.01, 0.58, 43.8], [-3.29, 4.15, 42.36], [-2.86, 1.58, 42.36], [-1.89, 3.07, 41.96], [-4.27, 0.5, 42.04], [-0.48, 1.99, 41.64], [-0.93, 4.57, 41.64], [-3.76, 0.39, 40.27], [-2.4, 2.96, 40.27], [-0.93, 1.36, 38.9], [-0.48, 3.94, 38.9], [-4.26, 0.29, 38.55], [-1.89, 2.86, 38.55], [-2.85, 4.36, 38.19], [-3.31, 1.79, 38.19], [-1.39, 2.76, 36.82], [-0.02, 0.18, 36.82], [-3.3, 3.73, 35.45], [-2.85, 1.16, 35.45], [-1.89, 2.66, 35.1], [-4.27, 0.08, 35.1], [-0.48, 1.58, 34.74], [-0.93, 4.17, 34.75], [-3.76, 5.13, 33.38], [-2.4, 2.55, 33.38], [-0.92, 0.99, 31.97], [-0.52, 3.57, 31.96], [-4.29, 5.04, 31.69], [-1.91, 2.47, 31.6], [-2.9, 3.95, 31.29], [-3.31, 1.37, 31.29], [-1.43, 2.37, 29.84], [0.01, 4.96, 29.89], [-3.24, 3.51, 28.64], [-2.89, 0.77, 28.58], [-1.99, 2.3, 28.04], [-13.83, 4.91, 28.17], [-0.58, 1.15, 27.68], [-0.85, 3.74, 27.72], [-2.92, 2.24, 26.61], [-8.53, 0.76, 47.22], [-5.72, 1.81, 45.85], [-5.4, 4.33, 45.9], [-9.05, 0.66, 45.64], [-6.64, 3.22, 45.3], [-7.71, 4.61, 45.17], [-8.05, 2.16, 45.14], [-6.09, 3.16, 43.66], [-4.74, 0.58, 43.8], [-8.05, 4.15, 42.36], [-7.61, 1.58, 42.36], [-6.64, 3.07, 41.96], [-9.02, 0.5, 42.04], [-5.23, 1.99, 41.64], [-5.68, 4.57, 41.64], [-8.52, 0.39, 40.27], [-7.15, 2.96, 40.27], [-5.68, 1.36, 38.9], [-5.23, 3.94, 38.9], [-9.02, 0.29, 38.55], [-6.64, 2.86, 38.55], [-7.6, 4.36, 38.19], [-8.06, 1.79, 38.19], [-6.14, 2.76, 36.82], [-4.77, 0.18, 36.82], [-8.06, 3.73, 35.45], [-7.61, 1.16, 35.45], [-6.64, 2.66, 35.1], [-9.02, 0.08, 35.1], [-5.23, 1.58, 34.74], [-5.68, 4.17, 34.75], [-8.52, 5.13, 33.38], [-7.15, 2.55, 33.38], [-5.67, 0.99, 32.05], [-5.25, 3.54, 32.03], [-9.02, 5.04, 31.69], [-6.64, 2.47, 31.64], [-7.62, 3.95, 31.32], [-8.04, 1.37, 31.3], [-6.13, 2.39, 29.9], [-4.88, 4.97, 30.0], [-7.93, 3.48, 28.54], [-7.53, 0.78, 28.57], [-6.58, 2.31, 28.11], [-4.3, 4.89, 28.35], [-5.19, 1.16, 27.85], [-5.53, 3.77, 27.79], [-7.18, 2.19, 26.54]], "largest_force_eV_per_A": 0.159}, "notes_on_the_results": {"warnings": ["AlF₃'s bare levels, and so the dipole, are those of its partly filled plane, and may be far from a real surface's. So may the line-up, where the crystals hardly bond."]}, "run_times": ["structure search with the learned potential PET-MAD and D3 (276 atoms): 918 s on 16 vCPUs (Intel Xeon).", "r²SCAN+rVV10 potentials and edges of a bulk crystal in our DFT code, 2 runs (6 to 8 atoms): 4 to 9 s each on 16 vCPUs (AMD EPYC).", "HSE06 band edges of a bulk crystal in our DFT code, 2 runs (6 to 8 atoms): 7 to 10 s each on 16 vCPUs (AMD EPYC, Intel Xeon).", "r²SCAN+rVV10 relaxation of a slab in our DFT code, 3 runs (132 to 276 atoms): 212 to 2,143 s each on 16 vCPUs (AMD EPYC, Intel Xeon).", "r²SCAN+rVV10 single point of a slab in our DFT code, 3 runs (132 to 276 atoms): 86 to 566 s each on 16 vCPUs (AMD EPYC, Intel Xeon)."]}